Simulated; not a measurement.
{"series": "Reactions of MoH3Cl2 in the gas: exchange at Mo–Cl", "what_changes": "the other molecule", "about": "These values are gathered from the members' own records, and the series may have further members that aren't given here. A pair of members is compared in the methods that have both. The methods disagree on it if two put it in opposite orders, each by more than any stated margin, and it's otherwise too close to tell if one is within that margin. Signs are counted likewise. A percentage is null where the mean size is within the margin. Agreement between methods doesn't show that they're right.", "quantities": [{"quantity": "the reaction's enthalpy at 298 K, in kJ/mol", "methods_and_checks": ["Single points in def2-TZVPD in PySCF, on ωB97X-D3(BJ) structures (or in a few cases ωB97X-V's) that the learned potential OrbMol-v2 proposed, with harmonic thermal terms. Each is one reaction of free molecules in the gas, which was listed by rule, and the pair may react faster in another way. Against measurements on small molecules, ωB97M-V missed three of our five marks. Its reaction enthalpies are off by 7 kJ/mol on average (8%) in 27 cases with no transition metal, which passed, and by 20 (24%) in 14 with one, which missed. Its 16 rates of abstraction are off threefold on average, which passed. Its 12 other rates are off twentyfold, and their changes between like cases by 106%, which missed. The worst are its only two of transition metals: Ti(NMe2)4 with NH3 is ten million times too slow, for no known reason, and Fe(CO)4 with H2, which changes spin, 20,000 times too fast. Its 20 activation energies are off by 7 kJ/mol (42%), which missed. In that order CCSD(T), which lacks that Ti case, is off by 6%, 16%, elevenfold, eightfold and 21%. Four more cases have no calculated rate. Nearly all the rates are of silanes and germanes, and none is of Mo, W, Ru, Rh or Ir, nor of an exchange between centres, a silylation, an addition to an oxo or a transfer of O."], "members": [{"member": "MoH3Cl2 + AlH3 → MoH4Cl + AlH2Cl", "note": "Its own record has doubts.", "ωB97M-V": -11.7, "PW6B95-D3(BJ)": -5.5, "PBE0-D3(BJ)": -7.7, "r²SCAN-D4": -7.9}, {"member": "MoH3Cl2 + BH3 → MoH4Cl + BH2Cl", "note": "Its own record has doubts.", "ωB97M-V": 52.6, "PW6B95-D3(BJ)": 56.1, "PBE0-D3(BJ)": 52.5, "r²SCAN-D4": 56.1}, {"member": "MoH3Cl2 + H2 → MoH4Cl + HCl", "ωB97M-V": 139.1, "PW6B95-D3(BJ)": 147.8, "PBE0-D3(BJ)": 141.8, "r²SCAN-D4": 151.1}, {"member": "MoH3Cl2 + SiH4 → MoH4Cl + SiH3Cl", "note": "Its own record has doubts.", "ωB97M-V": 64.6, "PW6B95-D3(BJ)": 71.7, "PBE0-D3(BJ)": 68.6, "r²SCAN-D4": 72.2}], "agreement": {"margin": 4.0, "all methods": {"on_each_member's_sign": {"agree": 4, "disagree": 0}, "on_each_pair's_order": {"agree": 6, "disagree": 0}}, "PW6B95-D3(BJ) against ωB97M-V": {"on_each_member's_sign": {"agree": 4, "disagree": 0}, "on_each_pair's_order": {"agree": 6, "disagree": 0}, "mean_difference": 6.38, "mean_absolute_difference_as_percent_of_the_mean_size": 9.5, "mean_absolute_difference_in_changes_between_members_as_percent_of_their_mean_size": 3.6}, "PBE0-D3(BJ) against ωB97M-V": {"on_each_member's_sign": {"agree": 4, "disagree": 0}, "on_each_pair's_order": {"agree": 6, "disagree": 0}, "mean_difference": 2.65, "mean_absolute_difference_as_percent_of_the_mean_size": 4.0, "mean_absolute_difference_in_changes_between_members_as_percent_of_their_mean_size": 2.9}, "r²SCAN-D4 against ωB97M-V": {"on_each_member's_sign": {"agree": 4, "disagree": 0}, "on_each_pair's_order": {"agree": 6, "disagree": 0}, "mean_difference": 6.73, "mean_absolute_difference_as_percent_of_the_mean_size": 10.0, "mean_absolute_difference_in_changes_between_members_as_percent_of_their_mean_size": 6.3}}}]}